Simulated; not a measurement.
{"material": "Pm-3m YMg(110) on P3₁21 Te(10-10)", "family": "metals on semiconductors and insulators", "design": {"substrate": "Te", "film": "YMg", "fit": 1}, "method": "One abrupt interface between two stoichiometric slabs in vacuum, at 0 K, with the film strained to the substrate. Indices are on the axes of each space group's standard setting. Each crystal was relaxed beforehand in r²SCAN+rVV10 in VASP. The learned potential PET-MAD ranked its faces and endings, and with D3 chose the arrangement, and but for magnetic metals and some other magnets set the film's thinning and inner displacements and each slab's far face, which DFT holds as they are. r²SCAN+rVV10 in our DFT code (PAW, 480 eV, dipole correction) relaxed up to 6 Å on each side of the interface, and the same atoms of each slab alone, for up to three pairs of endings. The values are those of the pair with the highest work of separation less the cost of its two cuts, which is the potential's less what the bare slabs gain in DFT. Band edges are those of the unstrained bulk crystals in HSE06, plus any spin–orbit shift from r²SCAN in VASP, lined up by the atoms' potentials in each slab's middle, and followed to the interface along any field there.", "check_against_measurements": {"summary": "The barriers were compared with published measurements on 249 pairs, whatever face was measured and with a pair's two barriers related by its measured gap, and were 0.45 eV off for electrons and 0.53 for holes (root mean square), with the largest misses on wide gaps. Their differences between two substrates under one metal beat predicting none, though for electrons only narrowly without the gaps of over 5 eV, but those between two metals on one substrate didn't: they were 0.44 eV off against 0.38, though 70% of those measured at 0.2 eV or more had the right sign. The works were compared with those of 62 pairs, mostly from liquid drops on ceramics or glass and then raised by 28% (the median by which the solid metals' calculated surface energies exceed their liquids' measured surface tensions), and were 0.76 J/m² too high on average, most of all on nitrides, SiC and diamond, and their differences were worse than predicting none (1.04 against 0.54 J/m²). The dipole is unchecked. Where two metals' barriers were calculated to differ by 0.65 eV or more, the measured difference was typically a third of that, so a ranking of metals is the calculation's, and may not hold in real contacts. The 25 electron barriers that were calculated at 0.6 eV or less, with 1.5 eV or more for holes, were 0.5 eV too low on average. About a fifth of the library was added after this comparison: most of its magnets, ordered alloys and semimetals, every crystal of over 24 atoms, and those with Pr, Nd or a noble gas. Eleven electron barriers with those metals, seven of them Cr's, were then 0.77 eV off, or 0.43 without Cr on BN, which was 2.2 eV too low. Three more were stopped unfinished.", "properties": {"electron barrier": {"bar": "missed, with an error in a change of substrate of 0.63 eV, against a bar of 0.40 and 1.31 for predicting no change", "least_change_taken_as_resolved": "0.65 eV"}, "hole barrier": {"bar": "missed, with an error in a change of substrate of 0.80 eV, against a bar of 0.40 and 1.71 for predicting no change", "least_change_taken_as_resolved": "0.8 eV"}}, "failed": {"a barrier's change between two metals on one substrate": "an error of 0.44 eV, against a bar of 0.40 and 0.38 for predicting no change", "work of separation": "an error in a change of 1.04 J/m², against a bar of 0.45 and 0.54 for predicting no change"}}, "warnings": ["Nothing tests whether the two crystals would react, or whether this interface could be grown. Other faces, endings or oxygen contents can give very different values."], "caution": "Some of these results are doubtful; see the notes after them.", "substrate": {"formula": "Te", "space_group": "P3_121", "lattice_lengths_A": [4.467, 4.467, 5.95], "face": "(10-10)", "cells_in_the_ending": 1, "outer_planes_before_relaxing": "Te, Te at 1.0 Å, Te at 2.1 Å", "hse06_gap_eV": 0.41, "r2scan_rvv10_gap_without_spin_orbit_coupling_eV": 0.34, "spin_orbit_coupling_included": true, "bare_ionisation_energy_eV": 4.7, "bare_electron_affinity_eV": 4.29}, "film": {"formula": "YMg", "space_group": "Pm-3m", "lattice_lengths_A": [3.802, 3.802, 3.802], "face": "(110)", "cells_in_the_ending": 1, "outer_planes_before_relaxing": "YMg, YMg at 2.7 Å", "note": "The lattice lengths are the unstrained crystal's, and the bare levels the strained film's.", "bare_work_function_eV": 3.81}, "fit": "4 cells of YMg(110) on 3 of Te(10-10), with [001] along [1-21-3], in 79.7 Å² and 94 atoms; the film is strained by +1.7% and −4.2% in the plane and +1.0% along its normal", "values": {"electron_barrier_eV": 0.45, "hole_barrier_eV": -0.04, "work_of_separation_J_per_m2": 2.37, "shortest_distance_across_A": 2.71, "interface_dipole_eV": -0.94}, "standard_errors": {"electron_barrier_eV": 0.2, "hole_barrier_eV": 0.2, "interface_dipole_eV": 0.2}, "definitions": {"electron_barrier_eV": "The substrate's conduction edge less the Fermi level.", "hole_barrier_eV": "The Fermi level less the substrate's valence edge.", "work_of_separation_J_per_m2": "The energy to part the interface into two relaxed slabs, with the film still strained.", "shortest_distance_across_A": "The shortest distance between an atom of the substrate and one of the film.", "interface_dipole_eV": "How far joining raises the film's levels against the substrate's, from where a common vacuum level puts them.", "standard_errors": "Rough allowances for tied endings, a field in a slab, charge in r²SCAN's bands or a semimetal's gap on the k-mesh. They aren't statistical, and leave out the method's own error."}, "search": ["the learned potential PET-MAD, with D3's dispersion, relaxed 32 placings, and has a work of separation of 2.45 J/m² for this one", "Te ends, before relaxing and in one cell of its face, in Te, Te at 1.0 Å, Te at 2.1 Å", "YMg ends, before relaxing and in one cell of its face, in YMg, YMg at 2.7 Å"], "other_endings": [], "bonding": "shortest distance across 2.71 Å (Mg–Te, the film's atom first); contacts within 1.17 times their covalent radii and 0.7 Å of both atoms' shortest: Mg–Te 10.0 per nm² at 2.71–2.97 Å, Y–Te 15.1 per nm² at 2.86–3.00 Å", "structure": {"cell_A": [[4.467, 5.95, 0.0], [-8.933, 5.95, 0.0], [0.0, 0.0, 48.0]], "symbols": "Te Te Te Te Te Te Te Te Te Te Te Te Te Te Te Te Te Te Te Te Te Te Te Te Te Te Te Te Te Te Te Te Te Te Te Te Te Te Te Te Te Te Te Te Te Te Te Te Te Te Te Te Te Te Y Mg Y Mg Y Mg Y Mg Y Mg Y Mg Y Mg Y Mg Y Mg Y Mg Y Mg Y Mg Y Mg Y Mg Y Mg Y Mg Y Mg Y Mg Y Mg Y Mg", "substrate_atoms": 54, "positions_from_the_learned_potential_A": [[-1.72, 5.84, 6.65], [-3.4, 7.85, 7.56], [-1.65, 9.83, 8.68], [-3.89, 5.94, 10.57], [-1.18, 7.93, 11.58], [-3.87, 9.92, 12.61], [-1.64, 5.95, 14.43], [-3.42, 7.93, 15.45], [-1.64, 9.92, 16.48], [-3.87, 5.95, 18.3], [-1.18, 7.93, 19.32], [-3.87, 9.92, 20.35], [-1.64, 5.95, 22.16], [-3.42, 7.93, 23.19], [-5.64, 4.62, 24.53], [-4.25, 6.89, 25.57], [-1.76, 6.59, 29.15], [-3.56, 9.96, 28.11], [-6.18, 5.84, 6.65], [1.07, 1.9, 7.56], [2.82, 3.88, 8.68], [-8.36, 5.94, 10.57], [-5.65, 7.93, 11.58], [0.59, 3.97, 12.61], [-6.11, 5.95, 14.43], [1.05, 1.98, 15.45], [2.83, 3.97, 16.48], [-8.34, 5.95, 18.3], [-5.65, 7.93, 19.32], [0.59, 3.97, 20.35], [-6.11, 5.95, 22.16], [1.05, 1.98, 23.19], [3.3, 4.52, 24.46], [0.15, 0.85, 25.52], [-5.9, 7.15, 28.26], [0.06, 3.21, 28.13], [2.75, 5.84, 6.65], [1.07, 7.85, 7.56], [-1.65, 3.88, 8.68], [0.57, 5.94, 10.57], [-1.18, 1.98, 11.58], [-3.87, 3.97, 12.61], [2.83, 5.95, 14.43], [1.05, 7.93, 15.45], [-1.64, 3.97, 16.48], [0.59, 5.95, 18.3], [-1.18, 1.98, 19.32], [-3.87, 3.97, 20.35], [2.83, 5.95, 22.16], [1.05, 7.93, 23.19], [-1.19, 4.55, 24.49], [0.18, 6.82, 25.52], [2.37, 6.02, 28.2], [-4.0, 3.62, 28.58], [-3.99, 8.06, 41.16], [-0.64, 8.06, 41.35], [-1.76, 6.58, 38.64], [-2.88, 9.55, 38.53], [-4.0, 8.07, 35.89], [-0.65, 8.07, 35.89], [-1.76, 6.57, 33.24], [-2.8, 9.57, 33.05], [-4.04, 8.08, 30.32], [-0.45, 8.22, 30.88], [0.48, 5.09, 41.16], [-5.1, 11.04, 41.35], [2.7, 3.6, 38.64], [1.59, 6.58, 38.53], [0.46, 5.1, 35.89], [3.81, 5.1, 35.89], [-6.23, 9.55, 33.17], [1.59, 6.65, 33.03], [0.54, 5.11, 30.3], [-5.02, 11.11, 30.37], [-6.22, 5.09, 41.16], [-2.87, 5.09, 41.35], [-4.0, 3.6, 38.64], [-5.11, 6.58, 38.53], [-6.24, 5.1, 35.89], [-2.89, 5.1, 35.89], [-3.99, 3.6, 33.47], [-5.12, 6.51, 33.04], [-6.22, 5.01, 30.12], [-3.07, 4.94, 30.88], [-1.76, 2.11, 41.16], [-7.33, 8.06, 41.35], [0.47, 0.63, 38.64], [-0.64, 3.6, 38.53], [-1.77, 2.12, 35.89], [1.58, 2.12, 35.89], [0.46, 0.62, 33.16], [-0.71, 3.58, 33.03], [-1.78, 2.21, 30.08], [1.48, 2.06, 30.42]], "relaxed_positions_A": [[-1.72, 5.84, 6.65], [-3.4, 7.85, 7.56], [-1.65, 9.83, 8.68], [-3.89, 5.94, 10.57], [-1.18, 7.93, 11.58], [-3.87, 9.92, 12.61], [-1.64, 5.95, 14.43], [-3.42, 7.93, 15.45], [-1.64, 9.92, 16.48], [-3.87, 5.95, 18.3], [-1.18, 7.93, 19.32], [-3.87, 9.92, 20.35], [-1.64, 5.95, 22.16], [-3.42, 7.93, 23.19], [-5.75, 4.45, 24.39], [-4.1, 6.72, 25.49], [-1.76, 6.63, 28.9], [-3.52, 10.04, 28.05], [-6.18, 5.84, 6.65], [1.07, 1.9, 7.56], [2.82, 3.88, 8.68], [-8.36, 5.94, 10.57], [-5.65, 7.93, 11.58], [0.59, 3.97, 12.61], [-6.11, 5.95, 14.43], [1.05, 1.98, 15.45], [2.83, 3.97, 16.48], [-8.34, 5.95, 18.3], [-5.65, 7.93, 19.32], [0.59, 3.97, 20.35], [-6.11, 5.95, 22.16], [1.05, 1.98, 23.19], [3.19, 4.4, 24.37], [0.32, 0.69, 25.45], [-5.97, 7.29, 28.19], [-0.03, 3.21, 28.1], [2.75, 5.84, 6.65], [1.07, 7.85, 7.56], [-1.65, 3.88, 8.68], [0.57, 5.94, 10.57], [-1.18, 1.98, 11.58], [-3.87, 3.97, 12.61], [2.83, 5.95, 14.43], [1.05, 7.93, 15.45], [-1.64, 3.97, 16.48], [0.59, 5.95, 18.3], [-1.18, 1.98, 19.32], [-3.87, 3.97, 20.35], [2.83, 5.95, 22.16], [1.05, 7.93, 23.19], [-1.3, 4.41, 24.37], [0.31, 6.71, 25.46], [2.44, 5.96, 28.16], [-3.98, 3.64, 28.61], [-3.97, 8.09, 41.15], [-0.61, 8.09, 41.34], [-1.74, 6.6, 38.63], [-2.85, 9.58, 38.52], [-3.98, 8.1, 35.88], [-0.63, 8.1, 35.88], [-1.75, 6.61, 33.23], [-2.81, 9.59, 32.98], [-4.0, 8.11, 30.17], [-0.57, 8.2, 30.76], [0.5, 5.11, 41.15], [-5.08, 11.06, 41.34], [2.73, 3.63, 38.63], [1.61, 6.6, 38.52], [0.49, 5.12, 35.88], [3.84, 5.12, 35.88], [-6.21, 9.58, 33.2], [1.58, 6.64, 33.0], [0.49, 5.15, 30.17], [-4.98, 11.15, 30.39], [-6.2, 5.11, 41.15], [-2.85, 5.11, 41.34], [-3.97, 3.63, 38.63], [-5.09, 6.6, 38.52], [-6.21, 5.12, 35.88], [-2.86, 5.12, 35.88], [-3.98, 3.63, 33.37], [-5.08, 6.57, 32.98], [-6.17, 5.1, 30.04], [-2.95, 5.04, 30.75], [-1.73, 2.13, 41.15], [-7.31, 8.09, 41.34], [0.49, 0.65, 38.63], [-0.62, 3.63, 38.52], [-1.75, 2.14, 35.88], [1.6, 2.14, 35.88], [0.48, 0.66, 33.19], [-0.68, 3.63, 32.98], [-1.82, 2.17, 30.07], [1.46, 2.09, 30.41]], "largest_force_eV_per_A": 0.025}, "notes_on_the_results": {"known_limit": "The crystals have begun to react or mix, which the values include, where atoms have lost at least half of their shortest bonds to their own crystal and are bonded to the other: 2 Te of Te (from Te to Mg). Against measurements of liquid metals on crystals with a gap, this method's works of separation did worse than predicting no change. They are those of ideal, clean faces, and can be many times the measured ones, above all on diamond, SiC and nitrides.", "warnings": ["The Fermi level has reached r²SCAN's own valence band, whose carriers hold it back, so the barriers are less sure. The edges are read just behind the relaxed atoms.", "A negative barrier's size isn't reliable, since the edges were corrected after the charge had settled, and the k-mesh misses the band's extremum. It means that there is little or no barrier, and that the other is about the gap.", "The joined cell has rearranged, moving an atom of Te in Te by 2.4 Å, and another search could end elsewhere."]}, "run_times": ["structure search with the learned potential PET-MAD and D3 (94 atoms): 127 s on 16 vCPUs (Intel Xeon).", "r²SCAN+rVV10 potentials and edges of a bulk crystal in our DFT code (3 atoms): 4 s on 16 vCPUs (AMD EPYC).", "HSE06 band edges of a bulk crystal in our DFT code (3 atoms): 7 s on 16 vCPUs (AMD EPYC).", "r²SCAN+rVV10 relaxation of a slab in our DFT code, 3 runs (40 to 94 atoms): 38 to 262 s each on 16 vCPUs (AMD EPYC, Intel Xeon).", "r²SCAN+rVV10 single point of a slab in our DFT code, 3 runs (40 to 94 atoms): 57 to 251 s each on 16 vCPUs (Intel Xeon)."]}